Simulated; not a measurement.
{"formula": "TiIr3B4", "space_group": "P6_3/m", "property": "orbital make-up of the electronic states", "method": {"name": "r²SCAN, with Löwdin's projections of the states", "program": "our DFT code", "known_error": "In our tests on 61 crystals, our DFT code and VASP agreed within 0.05 eV on a centre and 1 point on a share nine times in ten, but another choice of orbitals often changes a share by 10 to 60% of itself, and typically moves a centre by 0.1 eV, or by 0.3 for an early metal's d and 0.7 for a metal's p."}, "notes": ["Our DFT code projects the states on free atoms' orbitals, made orthogonal by Löwdin's method, and our own script averages over energy, so counts and shares are approximate.", "A shell's centre is the mean energy of the middle 80% of its filled states, over all its element's atoms, and its marks are the means around their 10% and 90% points. Its count includes its share of the bonds, so a formally empty shell has one too.", "Energies are from the Fermi level, and states are counted down to −12 eV, or −17 for Ti 3d and B 2p. A shell may have gaps between its marks, so its centre is a mean and needn't be a level. Weight in a distant band can pull a mark far out, and the centre too.", "Densities of states are of both spins, and are converged to about 5%, except beside narrow peaks and in dips. Those at the Fermi level are averaged over about 0.1 eV, so beside a steep edge they take in its tail.", "The rest of the states lies in shells that aren't named, such as most elements' outer s, or in no orbital, as between the atoms. Most metals' empty p shells aren't projected on, so their neighbours' counts and shares take in part of that weight.", "These states are calculated without spin–orbit coupling, which would split Ir 5d."], "values": {"filled_shells": {"Ti 3d": {"electrons_per_atom": 2.8, "centre_eV": -3.18, "lower_mark_eV": -7.6, "upper_mark_eV": -0.4}, "Ir 5d": {"electrons_per_atom": 7.8, "centre_eV": -4.58, "lower_mark_eV": -8.0, "upper_mark_eV": -1.9}, "B 2p": {"electrons_per_atom": 2.5, "centre_eV": -5.89, "lower_mark_eV": -9.9, "upper_mark_eV": -2.1}}, "states_at_the_fermi_level_per_eV_per_atom": 0.41, "mean_states_per_eV_per_atom_in_ranges_from_the_fermi_level": {"−1.5 to 0 eV": 0.22, "−0.3 to 0 eV": 0.26, "0 to 0.3 eV": 0.44, "0 to 1.5 eV": 0.57}, "shares_at_the_fermi_level_percent": {"Ti 3d": 44, "Ir 5d": 34, "B 2p": 15, "the rest": 7}, "states_at_the_fermi_level_per_eV_per_atom_of_its_element": {"Ti 3d": 1.46, "Ir 5d": 0.37, "B 2p": 0.13}}, "structure": {"cell": {"a": 7.483, "c": 3.462}, "sites": [["Ti", "2c", "1/3", "2/3", 0.25], ["Ir", "6h", 0.3329, 0.0793, 0.25], ["B", "2b", 0, 0, 0], ["B", "6h", 0.4517, 0.403, 0.25]], "relaxed_in": "r²SCAN", "starting_structure": "a guess, made by putting other elements into another crystal's structure, and relaxing or resizing it with learned potentials"}, "ground_state": {"method": "r²SCAN", "program": "our DFT code", "energy_above_hull_meV_per_atom": 76, "magnetic_order": "none"}, "notes_on_the_results": {"notes": ["Within 1.5 eV of the Fermi level the density of states, per eV and atom and averaged over about 0.1 eV, is highest (0.97) at +0.75 eV. It stays above half of that from +0.23 to +1.03 eV. Within 1.5 eV of the Fermi level it is lowest (0.12) at −0.30 eV."]}, "run_times": {"this_property": ["Our DFT code, r²SCAN single point with density of states (16 atoms, 360 k-points, 1,900-point k-mesh for the density of states): 20 s on 16 vCPUs (AMD EPYC)."]}}